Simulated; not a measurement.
{"title": "Ordered monolayers of R–SO₃H (R = 1H,1H,2H,2H-perfluorodecyl) on bare α-Al₂O₃(0001)", "method": "Plane-wave PAW DFT in VASP 6.6.1, at 0 K with no vibrations. rev-vdW-DF2 relaxed the structures, and r²SCAN+rVV10, optB88-vdW and BEEF-vdW are single points on those. The three vdW-DFs use VASP's recommended PAW datasets at 500 eV, and r²SCAN+rVV10 harder ones at 600 eV. The single points have real-space projectors, a dipole correction and on a metal a finer mesh of k-points than the relaxations. Smearing is Gaussian, of 0.15 eV on a metal and otherwise 0.03, and energies are extrapolated to none. At each density, rigid molecules with extended chains were packed from random starts, the learned potential PET-MAD-S with D3 relaxed and varied the best of those, and DFT relaxed the lowest few. The free molecule is the lowest of up to four conformers, with its chain extended. A second search on the potential began from the lowest arrangements of the heads and their protons that it had found with ethyl tails.", "known_errors": "This kind of calculation missed our marks against measured monolayers, each of which was compared at its measured density, or else at the one with the lowest energy per molecule. For 33 layers the change of work function was off by 0.5 to 0.6 eV (69 to 87%, by the functional), mostly too negative, which is about as poor as guessing one value. Only 8 of those were measured from a clean face, and there rev-vdW-DF2 was off by 0.4 eV (56%). The tilts of 22 were off by 23° (109%), mostly too large. The thicknesses of 13 were off by 18%, and the densities of 18 by 19%, both mostly too small. The energies are unchecked. A second, harder search of 55 random layers found a packing over 0.1 eV lower for 3 of them, by up to 0.3 eV (16%). It moved their changes of work function, which depend strongly on the packing, by about 0.14 eV (12%) on average, and by up to 1.6 eV. Finer k-points moved 16 layers' energies by at most 0.02 eV (0.3% on average). The layer is a perfect crystal with at most three molecules in its cell, on a flat face. So small a cell can space the heads unevenly, which overstates a layer's crowding. A real layer has disordered chains, domains and pinholes, and may rebuild the face, as thiolates do on Cu, Ag and Au by binding adatoms. The search started from the stated form of the head, with acidic protons free to move, so another form may be lower. No barrier to forming the layer, or to its falling apart, was calculated. The energies leave out the entropy that a gas loses on binding, and any solvent, so they don't by themselves say which density forms. ", "face": {"name": "bare α-Al₂O₃(0001)", "made": "The slab was cut from the bulk crystal, with 4 Al–O₃–Al layers, of which the lowest is held. Its back is bare and relaxed. It keeps the lattice constants of r²SCAN+rVV10, and was relaxed again in each layer's own cell."}, "molecule": {"formula": "C₁₀H₅F₁₇O₃S", "smiles": "OS(=O)(=O)CCC(F)(F)C(F)(F)C(F)(F)C(F)(F)C(F)(F)C(F)(F)C(F)(F)C(F)(F)F", "R": "1H,1H,2H,2H-perfluorodecyl"}, "equation": "R–SO₃H → RSO₃* + H*", "notation": "* marks what is on the face, and a negative energy is downhill from the clean face and the gas. The H* is on one of the face's anions. A tilt is from the face's normal, and the thickness runs from the clean face's highest atom to each molecule's highest, both other than H, and is averaged over the cell's molecules. The change of work function is that of the vacuum level over the face, against that under the slab. It leaves out band bending.", "layers": [{"molecules_per_nm²": 3.41, "area_per_molecule_Å²": 29.3, "molecules_in_the_cell": 2, "k_points": "2×4", "energy_of_the_equation_per_molecule_eV": {"rev-vdW-DF2": -3.35, "r²SCAN+rVV10": -3.78, "optB88-vdW": -4.08, "BEEF-vdW": -3.29}, "energy_per_area_in_rev-vdW-DF2_eV_per_nm²": -11.4, "tilt_of_each_tail_degrees": [37, 40], "thickness_Å": 14.2, "gauche_bonds_within_the_cell's_tails": 0, "each_molecule's_bonds_to_the_face_Å": ["O–Al 1.81", "O–Al 1.85, O–Al 1.89"], "packings_relaxed_with_the_potential": 480, "DFT's_other_packings_above_it_eV_per_molecule": [0.02, 0.07]}, {"molecules_per_nm²": 2.56, "area_per_molecule_Å²": 39.1, "molecules_in_the_cell": 1, "k_points": "2×4", "energy_of_the_equation_per_molecule_eV": {"rev-vdW-DF2": -3.39, "r²SCAN+rVV10": -3.75, "optB88-vdW": -4.1, "BEEF-vdW": -3.33}, "energy_per_area_in_rev-vdW-DF2_eV_per_nm²": -8.7, "tilt_of_each_tail_degrees": [55], "thickness_Å": 11.5, "gauche_bonds_within_the_cell's_tails": 0, "each_molecule's_bonds_to_the_face_Å": ["O–Al 1.86, O–Al 1.90"], "packings_relaxed_with_the_potential": 236, "DFT's_other_packings_above_it_eV_per_molecule": [0.02, 0.1]}, {"molecules_per_nm²": 2.04, "area_per_molecule_Å²": 48.9, "molecules_in_the_cell": 2, "k_points": "2×2", "energy_of_the_equation_per_molecule_eV": {"rev-vdW-DF2": -3.6, "r²SCAN+rVV10": -3.96, "optB88-vdW": -4.19, "BEEF-vdW": -3.46}, "energy_per_area_in_rev-vdW-DF2_eV_per_nm²": -7.4, "tilt_of_each_tail_degrees": [57, 62], "thickness_Å": 10.2, "gauche_bonds_within_the_cell's_tails": 1, "each_molecule's_bonds_to_the_face_Å": ["O–Al 1.80, F–Al 1.93", "O–Al 1.89, O–Al 1.90"], "packings_relaxed_with_the_potential": 456, "DFT's_other_packings_above_it_eV_per_molecule": [0.02, 0.03, 0.11]}], "between_the_densities": {"molecules_per_nm²_with_the_lowest_energy_per_molecule": {"rev-vdW-DF2": 2.04, "r²SCAN+rVV10": 2.04, "optB88-vdW": 2.04, "BEEF-vdW": 2.04}, "one_density_is_within_0.05_eV_of_the_lowest_in_every_method": true, "energy_of_each_added_molecule_eV": {"from 2.04 to 2.56 per nm²": {"rev-vdW-DF2": -2.6, "r²SCAN+rVV10": -2.9, "optB88-vdW": -3.7, "BEEF-vdW": -2.8}, "from 2.56 to 3.41 per nm²": {"rev-vdW-DF2": -3.2, "r²SCAN+rVV10": -3.9, "optB88-vdW": -4.0, "BEEF-vdW": -3.1}}, "note": "An added molecule's energy is a small difference between two layers, which magnifies their errors several times."}, "structure_of_one_layer": {"molecules_per_nm²": 3.41, "cell_Å": [[1.797, 12.447, 0.0], [-4.491, 1.556, 0.0], [0.0, 0.0, 42.0]], "atoms_Å": ["Al -4.49 1.56 1.00 held", "O 1.12 8.37 1.14 held", "O -0.62 3.01 1.14 held", "O -3.19 2.62 1.14 held", "Al -3.59 4.15 2.00 held", "Al -1.79 2.07 2.29", "O -3.89 5.60 3.27", "O -0.22 1.61 3.29", "O -2.20 3.66 3.28", "Al -4.47 1.56 4.20", "Al -3.61 4.15 4.62", "O -0.64 3.18 5.48", "O -3.42 2.53 5.53", "O -3.21 9.83 5.52", "Al -1.85 2.10 6.45", "Al 0.02 -0.01 6.84", "O -1.99 3.51 7.62", "O -0.35 8.76 7.96", "O -2.23 10.86 7.66", "Al -3.32 4.35 8.30", "Al -0.90 4.67 1.00 held", "O -1.57 0.59 1.14 held", "O -1.52 7.68 1.14 held", "O 0.40 5.74 1.14 held", "Al 0.00 7.26 2.00 held", "Al -2.70 6.74 2.30", "O -0.28 8.72 3.31", "O -1.12 6.30 3.29", "O -3.09 8.34 3.30", "Al -0.91 4.67 4.15", "Al -0.01 7.25 4.64", "O -1.51 7.91 5.55", "O 0.22 5.61 5.45", "O 0.43 12.95 5.56", "Al -2.72 6.73 6.47", "Al -0.90 4.62 6.71", "O -2.98 8.21 7.70", "O -2.91 1.10 7.65", "O -0.21 1.57 7.95", "Al -0.07 6.97 8.31", "Al -1.80 9.34 1.00 held", "O -2.47 5.26 1.14 held", "O -2.42 12.34 1.14 held", "O -0.50 10.40 1.14 held", "Al -0.90 11.93 2.00 held", "Al 0.90 9.85 2.31", "O -1.17 13.38 3.31", "O -2.00 10.96 3.32", "O 0.51 11.45 3.32", "Al -1.80 9.33 4.20", "Al -0.87 11.93 4.65", "O -2.40 12.57 5.49", "O -0.67 10.27 5.55", "O -2.30 5.14 5.44", "Al 0.96 9.90 6.40", "Al -1.87 9.31 6.83", "O 0.63 11.30 7.67", "O -3.90 5.80 7.61", "O -1.35 6.14 7.55", "Al -0.95 11.91 8.22", "O -3.95 12.72 11.80", "S -4.46 13.83 11.03", "O -3.46 14.66 10.35", "O -5.51 13.35 10.03", "C -5.36 14.92 12.12", "C -4.36 15.54 13.09", "C -5.05 16.47 14.08", "F -5.68 17.51 13.41", "F -6.02 15.78 14.78", "C -4.03 17.09 15.09", "F -3.36 16.05 15.67", "F -3.15 17.84 14.35", "C -4.59 18.00 16.23", "F -5.22 19.06 15.64", "F -5.49 17.27 16.95", "C -3.50 18.56 17.22", "F -2.62 19.30 16.49", "F -2.85 17.50 17.79", "C -4.06 19.45 18.39", "F -4.89 18.69 19.15", "F -4.75 20.49 17.83", "C -2.96 20.06 19.34", "F -2.27 19.03 19.91", "F -2.11 20.82 18.59", "C -3.51 20.96 20.49", "F -4.34 20.22 21.27", "F -4.20 22.01 19.94", "C -2.44 21.59 21.45", "F -1.77 20.63 22.13", "F -1.56 22.36 20.77", "F -3.09 22.37 22.34", "H -5.86 15.67 11.48", "H -6.13 14.31 12.61", "H -3.84 14.76 13.67", "H -3.61 16.13 12.54", "O -2.62 5.01 9.93", "S -1.47 5.49 10.75", "O -0.74 4.41 11.37", "O -0.52 6.44 10.03", "C -2.22 6.56 11.95", "C -1.16 7.18 12.87", "C -1.77 8.31 13.69", "F -2.13 9.35 12.86", "F -2.93 7.87 14.31", "C -0.80 8.83 14.79", "F -0.56 7.75 15.61", "F 0.37 9.18 14.16", "C -1.26 10.03 15.68", "F -1.43 11.12 14.87", "F -2.45 9.69 16.25", "C -0.26 10.42 16.83", "F 0.92 10.80 16.25", "F -0.06 9.32 17.61", "C -0.73 11.59 17.77", "F -1.91 11.21 18.35", "F -0.92 12.70 17.00", "C 0.26 11.96 18.93", "F 0.46 10.85 19.71", "F 1.45 12.35 18.37", "C -0.21 13.11 19.88", "F -1.37 12.73 20.48", "F -0.42 14.23 19.13", "C 0.78 13.52 21.02", "F 1.02 12.49 21.86", "F 1.94 13.98 20.52", "F 0.19 14.52 21.73", "H -2.76 7.32 11.36", "H -2.95 5.94 12.49", "H -0.76 6.42 13.56", "H -0.33 7.61 12.30", "H 0.05 9.41 8.60", "H -0.66 1.28 8.80"]}, "run_times": ["rev-vdW-DF2 relaxation of a molecule in VASP, with the learned potential PET-MAD-S choosing the steps, 3 runs (36 atoms): 554 to 1,291 s each on 32 vCPUs (AMD EPYC).", "single points of a molecule in VASP, in rev-vdW-DF2, optB88-vdW, BEEF-vdW (36 atoms): 1,272 s on 32 vCPUs (AMD EPYC).", "single points of a molecule in VASP, in r²SCAN+rVV10 (36 atoms): 409 s on 32 vCPUs (Intel Xeon).", "search over packings with the learned potential PET-MAD-S and D3, 13 runs (84 to 172 atoms): 576 to 3,191 s each on 32 vCPUs (AMD EPYC, Intel Xeon).", "rev-vdW-DF2 relaxation in VASP, with the learned potential PET-MAD-S choosing the steps, 14 runs (60 to 172 atoms): 703 to 3,266 s each on 32 vCPUs (AMD EPYC, Intel Xeon).", "single points in VASP, in rev-vdW-DF2, optB88-vdW, BEEF-vdW, 5 runs (60 to 172 atoms): 903 to 2,979 s each on 32 vCPUs (AMD EPYC, Intel Xeon).", "single points in VASP, in r²SCAN+rVV10, 6 runs (40 to 172 atoms): 715 to 3,327 s each on 32 vCPUs (AMD EPYC, Intel Xeon).", "single points in VASP, in rev-vdW-DF2, with spin, 3 runs (76 to 172 atoms): 602 to 1,522 s each on 32 vCPUs (AMD EPYC).", "search over packings with the learned potential PET-MAD-S and D3, 6 runs (52 to 76 atoms): 263 to 488 s each on 16 vCPUs (AMD EPYC, Intel Xeon).", "rev-vdW-DF2 relaxation in VASP, with the learned potential PET-MAD-S choosing the steps, 2 runs (40 atoms): 637 to 859 s each on 16 vCPUs (AMD EPYC).", "single points in VASP, in rev-vdW-DF2, optB88-vdW, BEEF-vdW (40 atoms): 728 s on 16 vCPUs (AMD EPYC)."]}